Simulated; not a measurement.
{"material": "Pmmn CuTe(001) on Pnma GeS(100)", "family": "metals on semiconductors and insulators", "design": {"substrate": "GeS", "film": "CuTe", "fit": 1}, "method": "One abrupt interface between two stoichiometric slabs in vacuum, at 0 K, with the film strained to the substrate. Indices are on the axes of each space group's standard setting. Each crystal was relaxed beforehand in r²SCAN+rVV10 in VASP. The learned potential PET-MAD ranked its faces and endings, and with D3 chose the arrangement, and but for magnetic metals and some other magnets set the film's thinning and inner displacements and each slab's far face, which DFT holds as they are. r²SCAN+rVV10 in our DFT code (PAW, 480 eV, dipole correction) relaxed up to 6 Å on each side of the interface, and the same atoms of each slab alone, for up to three pairs of endings. The values are those of the pair with the highest work of separation less the cost of its two cuts, which is the potential's less what the bare slabs gain in DFT. Band edges are those of the unstrained bulk crystals in HSE06, plus any spin–orbit shift from r²SCAN in VASP, lined up by the atoms' potentials in each slab's middle, and followed to the interface along any field there.", "check_against_measurements": {"summary": "The barriers were compared with published measurements on 249 pairs, whatever face was measured and with a pair's two barriers related by its measured gap, and were 0.45 eV off for electrons and 0.53 for holes (root mean square), with the largest misses on wide gaps. Their differences between two substrates under one metal beat predicting none, though for electrons only narrowly without the gaps of over 5 eV, but those between two metals on one substrate didn't: they were 0.44 eV off against 0.38, though 70% of those measured at 0.2 eV or more had the right sign. The works were compared with those of 62 pairs, mostly from liquid drops on ceramics or glass and then raised by 28% (the median by which the solid metals' calculated surface energies exceed their liquids' measured surface tensions), and were 0.76 J/m² too high on average, most of all on nitrides, SiC and diamond, and their differences were worse than predicting none (1.04 against 0.54 J/m²). The dipole is unchecked. Where two metals' barriers were calculated to differ by 0.65 eV or more, the measured difference was typically a third of that, so a ranking of metals is the calculation's, and may not hold in real contacts. The 25 electron barriers that were calculated at 0.6 eV or less, with 1.5 eV or more for holes, were 0.5 eV too low on average. About a fifth of the library was added after this comparison: most of its magnets, ordered alloys and semimetals, every crystal of over 24 atoms, and those with Pr, Nd or a noble gas. Eleven electron barriers with those metals, seven of them Cr's, were then 0.77 eV off, or 0.43 without Cr on BN, which was 2.2 eV too low. Three more were stopped unfinished.", "properties": {"electron barrier": {"bar": "missed, with an error in a change of substrate of 0.63 eV, against a bar of 0.40 and 1.31 for predicting no change", "least_change_taken_as_resolved": "0.65 eV"}, "hole barrier": {"bar": "missed, with an error in a change of substrate of 0.80 eV, against a bar of 0.40 and 1.71 for predicting no change", "least_change_taken_as_resolved": "0.8 eV"}}, "failed": {"a barrier's change between two metals on one substrate": "an error of 0.44 eV, against a bar of 0.40 and 0.38 for predicting no change", "work of separation": "an error in a change of 1.04 J/m², against a bar of 0.45 and 0.54 for predicting no change"}}, "warnings": ["Nothing tests how far the two crystals would react in time, or whether this interface could be grown. Other faces, endings or oxygen contents can give very different values."], "caution": "Some of these results are doubtful; see the notes after them.", "substrate": {"formula": "GeS", "space_group": "Pnma", "lattice_lengths_A": [10.519, 3.602, 4.409], "face": "(100)", "cells_in_the_ending": 1, "outer_planes_before_relaxing": "GeS, GeS at 2.5 Å", "on_the_relaxed_bare_face": "each element's outermost atom lies at a depth of 0.0 Å for Ge and 0.3 Å for S", "hse06_gap_eV": 1.69, "r2scan_rvv10_gap_without_spin_orbit_coupling_eV": 1.3, "spin_orbit_coupling_included": true, "bare_ionisation_energy_eV": 5.16, "bare_electron_affinity_eV": 3.47}, "film": {"formula": "CuTe", "space_group": "Pmmn", "lattice_lengths_A": [3.195, 3.984, 7.101], "face": "(001)", "cells_in_the_ending": 1, "outer_planes_before_relaxing": "Te, Cu at 1.7 Å, Cu at 2.2 Å", "on_the_relaxed_bare_face": "each element's outermost atom lies at a depth of 0.0 Å for Te and 1.7 Å for Cu", "note": "The lattice lengths are the unstrained crystal's, and the bare levels the strained film's.", "bare_work_function_eV": 4.56}, "fit": "9 cells of CuTe(001) on 7 of GeS(100), with [100] along [012], in 111.2 Å² and 212 atoms; the film is strained by −0.6% and −2.4% in the plane and +1.4% along its normal", "values": {"electron_barrier_eV": 1.26, "hole_barrier_eV": 0.43, "work_of_separation_J_per_m2": 0.33, "shortest_distance_across_A": 3.5, "interface_dipole_eV": -0.17}, "standard_errors": {}, "definitions": {"electron_barrier_eV": "The substrate's conduction edge less the Fermi level.", "hole_barrier_eV": "The Fermi level less the substrate's valence edge.", "work_of_separation_J_per_m2": "The energy to part the interface into two relaxed slabs, with the film still strained.", "shortest_distance_across_A": "The shortest distance between an atom of the substrate and one of the film.", "interface_dipole_eV": "How far joining raises the film's levels against the substrate's, from where a common vacuum level puts them."}, "search": ["the learned potential PET-MAD, with D3's dispersion, relaxed 32 placings, and has a work of separation of 0.31 J/m² for this one", "GeS ends, before relaxing and in one cell of its face, in GeS, GeS at 2.5 Å", "CuTe ends, before relaxing and in one cell of its face, in Te, Cu at 1.7 Å, Cu at 2.2 Å"], "other_endings": [], "bonding": "shortest distance across 3.50 Å (Te–Ge, the film's atom first); contacts within 1.17 times their covalent radii and 0.7 Å of both atoms' shortest: none", "structure": {"cell_A": [[3.602, 8.819, 0.0], [-10.806, 4.409, 0.0], [0.0, 0.0, 51.84]], "symbols": "Ge S S Ge Ge S S Ge Ge S S Ge Ge S S Ge Ge S S Ge Ge S S Ge Ge S S Ge Ge S S Ge Ge S S Ge Ge S S Ge Ge S S Ge Ge S S Ge Ge S S Ge Ge S S Ge Ge S S Ge Ge S S Ge Ge S S Ge Ge S S Ge Ge S S Ge Ge S S Ge Ge S S Ge Ge S S Ge Ge S S Ge Ge S S Ge Ge S S Ge Ge S S Ge Ge S S Ge Ge S S Ge Ge S S Ge Ge S S Ge Ge S S Ge Ge S S Ge Ge S S Ge Ge S S Ge Ge S S Ge Te Cu Cu Te Te Cu Cu Te Te Cu Cu Te Te Cu Cu Te Te Cu Cu Te Te Cu Cu Te Te Cu Cu Te Te Cu Cu Te Te Cu Cu Te Te Cu Cu Te Te Cu Cu Te Te Cu Cu Te Te Cu Cu Te Te Cu Cu Te Te Cu Cu Te Te Cu Cu Te Te Cu Cu Te Te Cu Cu Te", "substrate_atoms": 140, "positions_from_the_learned_potential_A": [[-4.5, 7.06, 6.81], [-6.3, 8.66, 7.12], [-4.5, 6.47, 9.15], [-6.3, 4.87, 9.45], [-4.5, 8.24, 12.17], [-6.3, 6.64, 12.47], [-4.5, 4.44, 14.54], [-6.3, 6.03, 14.83], [-4.5, 7.19, 17.43], [-6.3, 8.79, 17.73], [-4.5, 6.58, 19.8], [-6.3, 4.99, 20.09], [-4.5, 8.24, 22.69], [-6.3, 6.64, 22.99], [-4.5, 4.44, 25.05], [-6.3, 6.03, 25.35], [-4.5, 7.1, 28.07], [-6.3, 8.71, 28.34], [-4.51, 6.5, 30.42], [-6.31, 4.89, 30.7], [-4.5, 11.46, 6.81], [-9.9, 4.25, 7.12], [-4.5, 10.87, 9.15], [-6.3, 9.28, 9.45], [-8.1, 3.83, 12.17], [-6.3, 11.05, 12.47], [-4.5, 8.85, 14.54], [-6.3, 10.44, 14.83], [-4.5, 11.6, 17.43], [-9.91, 4.38, 17.73], [-4.5, 10.99, 19.8], [-6.3, 9.4, 20.09], [-8.1, 3.83, 22.69], [-6.3, 11.05, 22.99], [-4.5, 8.85, 25.05], [-6.3, 10.44, 25.35], [-4.5, 11.49, 28.08], [-9.9, 4.29, 28.35], [-4.49, 10.91, 30.43], [-6.29, 9.29, 30.71], [-0.9, 7.06, 6.81], [-2.7, 8.66, 7.12], [-0.9, 6.47, 9.15], [-2.7, 4.87, 9.45], [-0.9, 8.24, 12.17], [-2.7, 6.64, 12.47], [-0.9, 4.44, 14.54], [-2.7, 6.03, 14.83], [-0.9, 7.19, 17.43], [-2.7, 8.79, 17.73], [-0.9, 6.58, 19.8], [-2.7, 4.99, 20.09], [-0.9, 8.24, 22.69], [-2.7, 6.64, 22.99], [-0.9, 4.44, 25.05], [-2.7, 6.03, 25.35], [-0.91, 7.09, 28.06], [-2.7, 8.7, 28.35], [-0.9, 6.52, 30.41], [-2.7, 4.91, 30.73], [-4.5, 2.65, 6.81], [-6.3, 4.25, 7.12], [-4.5, 2.06, 9.15], [-2.7, 9.28, 9.45], [-4.5, 3.83, 12.17], [-2.7, 11.05, 12.47], [-0.9, 8.85, 14.54], [-2.7, 10.44, 14.83], [-4.5, 2.78, 17.43], [-6.3, 4.38, 17.73], [-4.5, 2.17, 19.8], [-2.7, 9.4, 20.09], [-4.5, 3.83, 22.69], [-2.7, 11.05, 22.99], [-0.9, 8.85, 25.05], [-2.7, 10.44, 25.35], [-4.5, 2.68, 28.11], [-6.3, 4.29, 28.35], [-4.49, 2.08, 30.45], [-2.7, 9.3, 30.72], [-8.11, 7.06, 6.81], [0.9, 4.25, 7.12], [-8.1, 6.47, 9.15], [-9.9, 4.87, 9.45], [-8.1, 8.24, 12.17], [0.9, 2.24, 12.47], [-8.1, 4.44, 14.54], [-9.91, 6.03, 14.83], [-8.1, 7.19, 17.43], [0.9, 4.38, 17.73], [-8.1, 6.58, 19.8], [-9.91, 4.99, 20.09], [-8.1, 8.24, 22.69], [0.9, 2.24, 22.99], [-8.1, 4.44, 25.05], [-9.91, 6.03, 25.35], [-8.11, 7.11, 28.06], [0.9, 4.3, 28.38], [-8.1, 6.52, 30.39], [-9.88, 4.89, 30.7], [2.7, 7.06, 6.81], [0.9, 8.66, 7.12], [-8.1, 10.87, 9.15], [0.9, 4.87, 9.45], [2.7, 8.24, 12.17], [0.9, 6.64, 12.47], [-8.1, 8.85, 14.54], [0.9, 6.03, 14.83], [2.7, 7.19, 17.43], [0.9, 8.79, 17.73], [-8.1, 10.99, 19.8], [0.9, 4.99, 20.09], [2.7, 8.24, 22.69], [0.9, 6.64, 22.99], [-8.1, 8.85, 25.05], [0.9, 6.03, 25.35], [2.71, 7.08, 28.09], [0.9, 8.7, 28.29], [-8.11, 10.92, 30.45], [0.9, 4.91, 30.74], [-0.9, 2.65, 6.81], [-2.7, 4.25, 7.12], [-0.9, 2.06, 9.15], [0.9, 9.28, 9.45], [-0.9, 3.83, 12.17], [-2.7, 2.24, 12.47], [2.7, 8.85, 14.54], [-2.7, 1.63, 14.83], [-0.9, 2.78, 17.43], [-2.7, 4.38, 17.73], [-0.9, 2.17, 19.8], [0.9, 9.4, 20.09], [-0.9, 3.83, 22.69], [-2.7, 2.24, 22.99], [2.7, 8.85, 25.05], [-2.7, 1.63, 25.35], [-0.89, 2.69, 28.09], [-2.7, 4.29, 28.38], [-0.89, 2.07, 30.43], [0.91, 9.25, 30.66], [2.12, 6.88, 45.03], [-6.88, 10.56, 43.34], [1.53, 5.42, 42.83], [-7.48, 9.08, 41.14], [2.12, 6.87, 37.99], [-6.89, 10.54, 36.29], [1.52, 5.39, 35.8], [-7.51, 9.05, 34.08], [-5.09, 9.81, 45.03], [-3.28, 9.09, 43.34], [-5.68, 8.36, 42.83], [-3.88, 7.61, 41.14], [-5.08, 9.8, 37.97], [-3.29, 9.07, 36.27], [-5.69, 8.34, 35.77], [-3.89, 7.6, 34.08], [-1.48, 8.34, 45.03], [0.32, 7.62, 43.34], [-2.08, 6.89, 42.83], [-0.28, 6.14, 41.14], [-1.49, 8.35, 37.98], [0.31, 7.59, 36.3], [-2.08, 6.88, 35.78], [-0.28, 6.14, 34.09], [-0.28, 1.0, 45.03], [-9.28, 4.68, 43.34], [2.73, 8.36, 42.83], [-6.28, 12.02, 41.14], [-0.28, 0.98, 37.98], [-9.28, 4.68, 36.27], [2.73, 8.34, 35.79], [-6.3, 11.98, 34.09], [-7.49, 3.94, 45.03], [-5.68, 3.21, 43.34], [-4.48, 11.3, 42.83], [-2.68, 10.55, 41.14], [-7.49, 3.93, 37.97], [-5.68, 3.2, 36.29], [-4.48, 11.28, 35.78], [-2.68, 10.57, 34.08], [-3.89, 2.47, 45.03], [-2.08, 1.74, 43.34], [-0.88, 9.83, 42.83], [0.92, 9.08, 41.14], [-3.88, 2.47, 37.98], [-2.08, 1.73, 36.3], [-0.88, 9.81, 35.79], [0.92, 9.09, 34.11], [0.92, 3.94, 45.03], [-8.08, 7.62, 43.34], [0.33, 2.48, 42.83], [-8.68, 6.14, 41.14], [0.92, 3.92, 37.99], [-8.09, 7.6, 36.29], [0.32, 2.47, 35.79], [-8.7, 6.12, 34.08], [-6.29, 6.88, 45.03], [-4.48, 6.15, 43.34], [-6.88, 5.42, 42.83], [-5.08, 4.67, 41.14], [-6.29, 6.86, 37.97], [-4.48, 6.14, 36.29], [-6.88, 5.4, 35.77], [-5.06, 4.67, 34.08], [-2.68, 5.41, 45.03], [-0.88, 4.68, 43.34], [-3.28, 3.95, 42.83], [-1.48, 3.21, 41.14], [-2.68, 5.41, 37.98], [-0.88, 4.67, 36.29], [-3.27, 3.93, 35.79], [-1.48, 3.2, 34.09]], "relaxed_positions_A": [[-4.5, 7.06, 6.81], [-6.3, 8.66, 7.12], [-4.5, 6.47, 9.15], [-6.3, 4.87, 9.45], [-4.5, 8.24, 12.17], [-6.3, 6.64, 12.47], [-4.5, 4.44, 14.54], [-6.3, 6.03, 14.83], [-4.5, 7.19, 17.43], [-6.3, 8.79, 17.73], [-4.5, 6.58, 19.8], [-6.3, 4.99, 20.09], [-4.5, 8.24, 22.69], [-6.3, 6.64, 22.99], [-4.5, 4.44, 25.05], [-6.3, 6.03, 25.35], [-4.5, 7.13, 28.02], [-6.3, 8.74, 28.3], [-4.52, 6.52, 30.38], [-6.32, 4.92, 30.64], [-4.5, 11.46, 6.81], [-9.9, 4.25, 7.12], [-4.5, 10.87, 9.15], [-6.3, 9.28, 9.45], [-8.1, 3.83, 12.17], [-6.3, 11.05, 12.47], [-4.5, 8.85, 14.54], [-6.3, 10.44, 14.83], [-4.5, 11.6, 17.43], [-9.91, 4.38, 17.73], [-4.5, 10.99, 19.8], [-6.3, 9.4, 20.09], [-8.1, 3.83, 22.69], [-6.3, 11.05, 22.99], [-4.5, 8.85, 25.05], [-6.3, 10.44, 25.35], [-4.5, 11.52, 28.04], [-9.9, 4.3, 28.31], [-4.49, 10.92, 30.4], [-6.28, 9.31, 30.65], [-0.9, 7.06, 6.81], [-2.7, 8.66, 7.12], [-0.9, 6.47, 9.15], [-2.7, 4.87, 9.45], [-0.9, 8.24, 12.17], [-2.7, 6.64, 12.47], [-0.9, 4.44, 14.54], [-2.7, 6.03, 14.83], [-0.9, 7.19, 17.43], [-2.7, 8.79, 17.73], [-0.9, 6.58, 19.8], [-2.7, 4.99, 20.09], [-0.9, 8.24, 22.69], [-2.7, 6.64, 22.99], [-0.9, 4.44, 25.05], [-2.7, 6.03, 25.35], [-0.91, 7.12, 28.01], [-2.7, 8.73, 28.3], [-0.9, 6.53, 30.37], [-2.7, 4.93, 30.68], [-4.5, 2.65, 6.81], [-6.3, 4.25, 7.12], [-4.5, 2.06, 9.15], [-2.7, 9.28, 9.45], [-4.5, 3.83, 12.17], [-2.7, 11.05, 12.47], [-0.9, 8.85, 14.54], [-2.7, 10.44, 14.83], [-4.5, 2.78, 17.43], [-6.3, 4.38, 17.73], [-4.5, 2.17, 19.8], [-2.7, 9.4, 20.09], [-4.5, 3.83, 22.69], [-2.7, 11.05, 22.99], [-0.9, 8.85, 25.05], [-2.7, 10.44, 25.35], [-4.5, 2.71, 28.06], [-6.3, 4.31, 28.3], [-4.49, 2.1, 30.41], [-2.69, 9.31, 30.66], [-8.11, 7.06, 6.81], [0.9, 4.25, 7.12], [-8.1, 6.47, 9.15], [-9.9, 4.87, 9.45], [-8.1, 8.24, 12.17], [0.9, 2.24, 12.47], [-8.1, 4.44, 14.54], [-9.91, 6.03, 14.83], [-8.1, 7.19, 17.43], [0.9, 4.38, 17.73], [-8.1, 6.58, 19.8], [-9.91, 4.99, 20.09], [-8.1, 8.24, 22.69], [0.9, 2.24, 22.99], [-8.1, 4.44, 25.05], [-9.91, 6.03, 25.35], [-8.11, 7.15, 28.01], [0.9, 4.33, 28.33], [-8.1, 6.54, 30.36], [-9.9, 4.92, 30.65], [2.7, 7.06, 6.81], [0.9, 8.66, 7.12], [-8.1, 10.87, 9.15], [0.9, 4.87, 9.45], [2.7, 8.24, 12.17], [0.9, 6.64, 12.47], [-8.1, 8.85, 14.54], [0.9, 6.03, 14.83], [2.7, 7.19, 17.43], [0.9, 8.79, 17.73], [-8.1, 10.99, 19.8], [0.9, 4.99, 20.09], [2.7, 8.24, 22.69], [0.9, 6.64, 22.99], [-8.1, 8.85, 25.05], [0.9, 6.03, 25.35], [2.71, 7.1, 28.05], [0.91, 8.72, 28.25], [-8.1, 10.92, 30.42], [0.9, 4.92, 30.68], [-0.9, 2.65, 6.81], [-2.7, 4.25, 7.12], [-0.9, 2.06, 9.15], [0.9, 9.28, 9.45], [-0.9, 3.83, 12.17], [-2.7, 2.24, 12.47], [2.7, 8.85, 14.54], [-2.7, 1.63, 14.83], [-0.9, 2.78, 17.43], [-2.7, 4.38, 17.73], [-0.9, 2.17, 19.8], [0.9, 9.4, 20.09], [-0.9, 3.83, 22.69], [-2.7, 2.24, 22.99], [2.7, 8.85, 25.05], [-2.7, 1.63, 25.35], [-0.9, 2.73, 28.04], [-2.7, 4.32, 28.34], [-0.91, 2.1, 30.38], [0.91, 9.29, 30.59], [2.12, 6.87, 45.23], [-6.88, 10.55, 43.53], [1.52, 5.41, 43.02], [-7.49, 9.07, 41.33], [2.12, 6.86, 37.99], [-6.89, 10.54, 36.28], [1.51, 5.39, 35.79], [-7.51, 9.06, 34.06], [-5.09, 9.8, 45.23], [-3.28, 9.08, 43.53], [-5.68, 8.35, 43.02], [-3.88, 7.6, 41.33], [-5.09, 9.8, 37.98], [-3.3, 9.06, 36.27], [-5.7, 8.33, 35.75], [-3.88, 7.6, 34.05], [-1.49, 8.34, 45.23], [0.32, 7.61, 43.53], [-2.08, 6.88, 43.02], [-0.28, 6.13, 41.33], [-1.49, 8.35, 37.99], [0.32, 7.6, 36.3], [-2.08, 6.87, 35.77], [-0.28, 6.14, 34.07], [-0.29, 0.99, 45.23], [-9.28, 4.67, 43.53], [2.72, 8.35, 43.02], [-6.29, 12.01, 41.33], [-0.28, 0.99, 37.99], [-9.28, 4.67, 36.28], [2.72, 8.34, 35.78], [-6.29, 11.99, 34.06], [-7.49, 3.93, 45.23], [-5.68, 3.2, 43.53], [-4.48, 11.29, 43.02], [-2.68, 10.54, 41.33], [-7.49, 3.93, 37.98], [-5.68, 3.21, 36.29], [-4.49, 11.28, 35.77], [-2.68, 10.56, 34.07], [-3.89, 2.46, 45.23], [-2.08, 1.73, 43.53], [-0.88, 9.82, 43.02], [0.92, 9.07, 41.33], [-3.89, 2.47, 37.99], [-2.08, 1.73, 36.3], [-0.89, 9.81, 35.78], [0.92, 9.08, 34.09], [0.91, 3.93, 45.23], [-8.08, 7.61, 43.53], [0.32, 2.47, 43.02], [-8.69, 6.13, 41.33], [0.91, 3.92, 38.0], [-8.09, 7.59, 36.29], [0.31, 2.46, 35.77], [-8.7, 6.13, 34.06], [-6.29, 6.87, 45.23], [-4.48, 6.14, 43.53], [-6.88, 5.41, 43.02], [-5.08, 4.66, 41.33], [-6.28, 6.87, 37.98], [-4.48, 6.14, 36.28], [-6.88, 5.41, 35.75], [-5.06, 4.67, 34.06], [-2.69, 5.4, 45.23], [-0.88, 4.67, 43.53], [-3.28, 3.94, 43.02], [-1.48, 3.2, 41.33], [-2.68, 5.41, 37.99], [-0.88, 4.66, 36.29], [-3.27, 3.93, 35.78], [-1.48, 3.2, 34.06]], "largest_force_eV_per_A": 0.016}, "notes_on_the_results": {"known_limit": "Against measurements of liquid metals on crystals with a gap, this method's works of separation did worse than predicting no change. They are those of ideal, clean faces, and can be many times the measured ones, above all on diamond, SiC and nitrides. "}, "run_times": ["structure search with the learned potential PET-MAD and D3 (212 atoms): 478 s on 16 vCPUs (AMD EPYC).", "r²SCAN+rVV10 potentials and edges of a bulk crystal in our DFT code (8 atoms): 6 s on 16 vCPUs (Intel Xeon).", "HSE06 band edges of a bulk crystal in our DFT code (8 atoms): 6 s on 16 vCPUs (AMD EPYC).", "r²SCAN+rVV10 relaxation of a slab in our DFT code, 3 runs (72 to 212 atoms): 64 to 1,914 s each on 16 vCPUs (AMD EPYC, Intel Xeon).", "r²SCAN+rVV10 single point of a slab in our DFT code, 2 runs (140 to 212 atoms): 299 to 470 s each on 60 vCPUs (Intel Xeon).", "r²SCAN+rVV10 single point of a slab in our DFT code (72 atoms): 93 s on 16 vCPUs (AMD EPYC)."]}